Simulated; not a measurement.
{"formula": "TiAu6Al2", "space_group": "Fmmm", "property": "plasma frequency and Fermi velocity", "method": {"name": "r²SCAN", "program": "The DFT code and BoltzTraP2 26.3.1", "known_error": "In our tests on 28 metals, its plasma frequencies missed the measured ones by 13% in the median and were mostly too high, most of all in the magnets Fe and FeSn, at 1.7 and 2.6 times the measured."}, "notes": ["BoltzTraP2 interpolated the bands from 612 irreducible k-points. The sums over the Fermi surface are at 300 K, without spin–orbit coupling. The plasma frequency is Drude's, unscreened. All electrons are taken to have one mean free path λ, which isn't calculated. Correlations that make electrons heavier are left out."], "structure": {"cell": {"a": 4.76, "b": 8.613, "c": 14.506}, "sites": [["Ti", "4a", 0, 0, 0], ["Au", "8h", 0, 0.3364, 0], ["Au", "16m", 0, 0.1586, 0.1686], ["Al", "8i", 0, 0, 0.3383]], "relaxed_in": "r²SCAN", "starting_structure": "a guess, made by putting other elements into another crystal's structure, and relaxing or resizing it with learned potentials"}, "values": {"plasma_frequency_eV": 4.33, "rms_fermi_velocity_1e5_m_per_s": 7.13, "resistivity_times_mean_free_path_1e-16_ohm_m2": 19.4, "lowest_plasma_frequency_eV": 3.36, "highest_plasma_frequency_eV": 5.1, "resistivity_times_mean_free_path_along_best_axis_1e-16_ohm_m2": 14.3, "resistivity_times_mean_free_path_along_worst_axis_1e-16_ohm_m2": 34.0}, "ground_state": {"method": "r²SCAN", "program": "dft", "energy_above_hull_meV_per_atom": 8, "magnetic_order": "none"}, "notes_on_the_results": {"notes": ["The plasma frequency is 5.10 eV along a, 4.35 along c and 3.36 along b, with a root mean square of 4.33. On their own k-mesh, these sums have 0.23 states per eV and atom at the Fermi level.", "The resistivity times λ is 14.3 × 10⁻¹⁶ Ω m² along a, 18.0 along c and 34.0 along b, with a harmonic mean of 19.4."]}, "run_times": {"this_property": ["r²SCAN single point with band energies (9 atoms, 324 k-points, bands at 97 k-points): 23 s on 4 vCPUs (AMD EPYC).", "r²SCAN single point with band energies, 4 runs (9 atoms, 324 k-points): from 13 s (bands at 612 k-points) to 22 s (bands at 320 k-points) on 16 vCPUs (AMD EPYC), summing to 70 s.", "BoltzTraP2, band interpolation and Boltzmann transport, 3 runs (9 atoms, 4 bands): from 10 s (97 irreducible k-points) to 16 s (612 irreducible k-points) on 4 vCPUs (Intel Xeon), summing to 36 s.", "Together these used 23 vCPU-minutes."]}}